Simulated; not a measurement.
{"series": "Competing phases: perovskite ATiO₃ with 4 Na for A and 4 Nb for Ti in 8 formula units, with its cations in a quasi-random order, stress-free", "what_changes": "A", "about": "These values are gathered from the members' own records, and the series may have further members that aren't given here. A pair of members is compared in the methods that have both. The methods disagree on it if two put it in opposite orders, each by more than any stated margin, and it's otherwise too close to tell if one is within that margin. Signs are counted likewise. A percentage is null where the mean size is within the margin. Agreement between methods doesn't show that they're right.", "quantities": [{"quantity": "its energy over the compounds into which it could split, in meV per formula unit", "methods_and_checks": ["DFT in VASP at 0 K, in small ordered cells, from structures that the learned potential PET-MAD proposed. Each functional has its own relaxations, but for HSE06, which is on the r²SCAN+rVV10 structures. For such cells it has no check against measurements. A doped cell is one arrangement in one shape of cell, either of which can decide the sign of a change."], "members": [{"member": "Ba", "note": "As the cell repeats, its added Na and Nb atoms form an endless network of sites under 4 Å apart.", "r²SCAN+rVV10": 144.2, "PBEsol": 88.8, "LDA": 118.0, "HSE06": 95.9}, {"member": "Ca", "note": "As the cell repeats, its added Na and Nb atoms form an endless network of sites under 4 Å apart. ", "r²SCAN+rVV10": 50.4, "PBEsol": 46.7, "LDA": 44.7, "HSE06": 51.6}, {"member": "Sr", "note": "As the cell repeats, its added Na and Nb atoms form an endless network of sites under 4 Å apart."}]}]}